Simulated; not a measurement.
{"series": "Thermal ALD on HfN(100) from HfBr4", "what_changes": "the co-reactant", "about": "These values are gathered from the members' own records, and the series may have further members that aren't given here. A pair of members is compared in the methods that have both. The methods disagree on it if two put it in opposite orders, each by more than any stated margin, and it's otherwise too close to tell if one is within that margin. Signs are counted likewise. A percentage is null where the mean size is within the margin. Agreement between methods doesn't show that they're right.", "quantities": [{"quantity": "the width of the film's window of self-limited growth up to 400 °C, in K (25 for each temperature in it)", "methods_and_checks": ["Our own mean-field simulations of thermal ALD on one face of the film, every 25 °C from 50 to 650 °C, with rate constants from plane-wave DFT: rev-vdW-DF2's structures and vibrations, and each functional's single points. Doses are 10 Pa of the precursor for 2 s and 100 Pa of each co-reactant for 10 s. optB88-vdW is close kin to rev-vdW-DF2, and RPBE has no dispersion, which can give a molecule a false barrier to landing. The model has only the film's own surface and buries free carbon only where a quantity says so, so it can miss the decomposition that ends a real window. It assumes that by-products never return, so that an uphill cycle can run, that a dose of Si or B limits itself, and that just one layer of a compound film can react in a cycle, and mixes freely. It also assumes that H and a co-reactant's own species don't crowd the precursor's, though in DFT's layers they do. Many windows rest on that, so a note gives rev-vdW-DF2's value with shared crowding where it differs. Each cycle has its own list of steps, whose choice can change a carbon-bearing precursor's growth hundreds of times, and decide whether there is any. A full layer can jam, since a step's products need their whole size in it, which can give a false lack of growth. Growth can be very sensitive to those sizes: making one residue 7% smaller cut one cycle's a hundredfold, and giving fragments that differ only in H their own sizes, in place of one, moved some onsets by over 200 K, in several functionals alike. Growth counts as the film's where it's near its composition, the precursor doesn't go on depositing with its residues, and no one foreign solid stays favoured, with over one atom a nm² of its foreign elements on the face, through all the doses (in unlimited growth, the precursor's) of the last cycle, or of most of the last ones where they swing. One usually is after some dose, so a real film may be impure. Growth doesn't count as self-limited where a longer dose of the precursor, or of a co-reactant with Al or Zn, was found to raise the deposit steeply, to several layers. All four functionals put every checked deposition from a halide, a carbonyl or RuO4 too far uphill, by about half of its enthalpy's mean size, so a lack of growth, or etching, may be false even where they agree. This model missed our pass mark against published processes (70% of each outcome right, and temperatures within 50 K, better than guessing their median and 75% in order). So did an earlier version, whose cases guided its changes. It ran at its own doses, on flat faces, and is fitted to no case, but wasn't built blind to any. Growth counted, self-limited or not, at any temperature that the paper tried, unless one foreign solid stayed favoured. The figures are rev-vdW-DF2's. Its new cases are too few for a pass. Of 6 processes that grew the metal, it grew it in 3, but all of those are just old cases with one more dose. In 6 that grew an oxide or a nitride, it grew no metal, but nothing else either. For 7 precursors, its temperatures of decomposition were a mean 219 K from the published ones (42% of the absolute temperature; +162 K with its sign), or 120 K (23%; +40 K) if their carbon can become graphite, against 85 K for guessing their median. Many of the published ones are only upper bounds, and one is disputed. On the old cases, which are no test of the changes, it grew the metal in 19 of the 24 that did (RPBE in 4, and rev-vdW-DF2 in 2 if every adsorbate crowds every other), and wrongly in 3 of the 11 that didn't. It was off by 78 K (16%; +58 K) in 18 lowest reported temperatures of growth, against 47 K for guessing, and by 267 K (50%; +255 K) in 8 of decomposition, or 126 K (24%; +37 K) with graphite, against 86 K. Temperatures outside 50 to 650 °C count as those ends, and without graphite 9 of the 15 precursors didn't decompose below 650 °C. Most of the processes that grew the metal burn the ligands of Ru, Rh or Ir, and none confirms the model's growth from a chloride, or of a silicide or an aluminide. The model also missed our pass mark on published processes for Co, Cu, Ni, Pt, W and four nitrides, with no silicide or aluminide among them. They were listed beforehand, but the model was then changed after runs on closely related cycles, and a few weren't calculated. In rev-vdW-DF2 it grew the metal in 13 of 15 that did (7 if every adsorbate crowds every other, and 4 in RPBE), though two of those were only a Cu precursor's own decomposition. The count stayed at 13 until more of nitrogen's steps were added, which made it 14, but that came after these results had been seen, so the gain is no test. It grew the metal in just 2 of 12 more that had been set aside as poorer tests. It grew a conducting nitride in 2 of 10 that did, and only from 450 °C. Of 28 that gave an oxide, another nitride or nothing, it wrongly grew the conductor in 11 (4 with that crowding), and nothing in 14. With O₂ or O₃ as the only co-reactant, all 12 processes of Co, Cu, Ni and W really gave oxides, but it gave the metal in 7. It was off by a mean 122 K (23% of the absolute temperature; +89 K with its sign) in 11 lowest reported temperatures of growth, most of all on the nitrides, against 79 K for guessing their median. In 11 temperatures of decomposition, many only bounds and none on Cu or Ni, it was off by 264 K (51%; +264 K), or 135 K (26%; +84 K) with graphite, against 66 K. Those figures count as 650 °C the 2 that didn't grow below that, and the 7 that didn't decompose (1 with graphite)."], "members": [{"member": "(CH3)2NNH2", "note": "On a nitride the model has only some of the states through which a real cycle may run, and the metal has to lose its halogens and organic ligands before it joins the film. That can decide the outcome, so a lack of growth may be false. In rev-vdW-DF2 a deposit of another composition grows at 450 to 650 °C, which doesn't count as the film. At 450 °C the solids gain 1.3 N for each Hf.", "rev-vdW-DF2": 0.0, "r²SCAN+rVV10": 0.0, "optB88-vdW": 0.0, "RPBE": 0.0}, {"member": "(CH3)3CNH2", "note": "On a nitride the model has only some of the states through which a real cycle may run, and the metal has to lose its halogens and organic ligands before it joins the film. That can decide the outcome, so a lack of growth may be false.", "rev-vdW-DF2": 0.0, "r²SCAN+rVV10": 0.0, "optB88-vdW": 0.0, "RPBE": 0.0}, {"member": "H2 and then NH3", "note": "On a nitride the model has only some of the states through which a real cycle may run, and the metal has to lose its halogens and organic ligands before it joins the film. That can decide the outcome, so a lack of growth may be false. In rev-vdW-DF2 a deposit of another composition grows at 450 to 475 and 625 to 650 °C, which doesn't count as the film. At 450 °C the solids gain 1.3 N for each Hf. ", "rev-vdW-DF2": 0.0, "r²SCAN+rVV10": 0.0, "optB88-vdW": 0.0, "RPBE": 0.0}, {"member": "N2H4", "note": "On a nitride the model has only some of the states through which a real cycle may run, and the metal has to lose its halogens and organic ligands before it joins the film. That can decide the outcome, so a lack of growth may be false. In rev-vdW-DF2 a deposit of another composition grows at 425 to 475 and 575 to 650 °C, which doesn't count as the film. At 425 °C the solids gain 1.3 N for each Hf. Near or below the simulated amounts of NH2*, DFT's layers rebuild the face or react, so their saturation is unsure, and a real face may go on reacting.", "rev-vdW-DF2": 0.0, "r²SCAN+rVV10": 0.0, "optB88-vdW": 0.0, "RPBE": 0.0}, {"member": "NH3", "note": "On a nitride the model has only some of the states through which a real cycle may run, and the metal has to lose its halogens and organic ligands before it joins the film. That can decide the outcome, so a lack of growth may be false. In rev-vdW-DF2 a deposit of another composition grows at 475 and 625 to 650 °C, which doesn't count as the film. At 475 °C the solids gain 1.3 N for each Hf. Near or below the simulated amounts of NH2*, DFT's layers rebuild the face or react, so their saturation is unsure, and a real face may go on reacting.", "rev-vdW-DF2": 0.0, "r²SCAN+rVV10": 0.0, "optB88-vdW": 0.0, "RPBE": 0.0}, {"member": "NH3 and then H2", "note": "On a nitride the model has only some of the states through which a real cycle may run, and the metal has to lose its halogens and organic ligands before it joins the film. That can decide the outcome, so a lack of growth may be false. In rev-vdW-DF2 a deposit of another composition grows at 450 to 475 °C, which doesn't count as the film. At 450 °C the solids gain 1.3 N for each Hf. ", "rev-vdW-DF2": 0.0, "r²SCAN+rVV10": 0.0, "optB88-vdW": 0.0, "RPBE": 0.0}], "agreement": {"margin": 25.0, "all methods but RPBE": {"on_each_member's_sign": {"agree": 0, "disagree": 0, "too_close_to_tell": 6}, "on_each_pair's_order": {"agree": 0, "disagree": 0, "too_close_to_tell": 15}}, "all methods": {"on_each_member's_sign": {"agree": 0, "disagree": 0, "too_close_to_tell": 6}, "on_each_pair's_order": {"agree": 0, "disagree": 0, "too_close_to_tell": 15}}, "r²SCAN+rVV10 against rev-vdW-DF2": {"on_each_member's_sign": {"agree": 0, "disagree": 0, "too_close_to_tell": 6}, "on_each_pair's_order": {"agree": 0, "disagree": 0, "too_close_to_tell": 15}, "mean_difference": 0.0, "mean_absolute_difference_as_percent_of_the_mean_size": null, "mean_absolute_difference_in_changes_between_members_as_percent_of_their_mean_size": null}, "optB88-vdW against rev-vdW-DF2": {"on_each_member's_sign": {"agree": 0, "disagree": 0, "too_close_to_tell": 6}, "on_each_pair's_order": {"agree": 0, "disagree": 0, "too_close_to_tell": 15}, "mean_difference": 0.0, "mean_absolute_difference_as_percent_of_the_mean_size": null, "mean_absolute_difference_in_changes_between_members_as_percent_of_their_mean_size": null}, "RPBE against rev-vdW-DF2": {"on_each_member's_sign": {"agree": 0, "disagree": 0, "too_close_to_tell": 6}, "on_each_pair's_order": {"agree": 0, "disagree": 0, "too_close_to_tell": 15}, "mean_difference": 0.0, "mean_absolute_difference_as_percent_of_the_mean_size": null, "mean_absolute_difference_in_changes_between_members_as_percent_of_their_mean_size": null}}}]}